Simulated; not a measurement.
{"formula": "SrGe7P12", "space_group": "R-3", "property": "effective masses", "method": {"name": "r²SCAN without spin–orbit coupling or phonons, as the bare bands' conductivity masses, averaged over each edge's carriers at 300 K", "program": "The DFT code and BoltzTraP2 26.3.1", "known_error": "In our tests against HSE06 with spin–orbit coupling, r²SCAN's mean masses were 8% off for the electrons of 12 semiconductors and 13% off for the holes of nine, which were mostly too light."}, "notes": ["A carrier's mass is the harmonic mean over directions.", "The distance to the next band is the least at one k-point, among the states within 0.1 eV of the edge.", "Coordinates of k are in the reciprocal axes of the conventional cell.", "The remaining notes are on the crystal's structure and ground state.", "The gap in r²SCAN is typically 20 to 30% too narrow, by our tests."], "values": {"electron_mass_mₑ": 0.79, "electron_masses_by_direction_mₑ": {"in the ab plane": 0.97, "along c": 0.57}, "electron_density_of_states_mass_mₑ": 3.0, "effective_density_of_conduction_states_at_300_K_per_cm3": 1.3e+20, "conduction_bottom_at": "near k = (0.9, −0.38, 0.32)", "distance_to_the_next_conduction_band_eV": 0.16, "hole_mass_mₑ": 0.61, "hole_masses_by_direction_mₑ": {"in the ab plane": 0.62, "along c": 0.59}, "hole_density_of_states_mass_mₑ": 1.3, "effective_density_of_valence_states_at_300_K_per_cm3": 3.6e+19, "valence_top_at": "zone-boundary point k = (0.5, 0, 0.5)", "distance_to_the_next_valence_band_eV": 0.42}, "structure": {"cell": {"a": 12.709, "c": 9.214}, "sites": [["Sr", "3a", 0, 0, 0], ["Ge", "3b", 0, 0, 0.5], ["Ge", "18f", 0.0302, 0.429, 0.0465], ["P", "18f", 0.0046, 0.5696, 0.7033], ["P", "18f", 0.0664, 0.8949, 0.6853]], "relaxed_in": "r²SCAN", "starting_structure": "a guess, made by putting other elements into another crystal's structure, and relaxing or resizing it with learned potentials"}, "ground_state": {"method": "r²SCAN", "program": "dft", "energy_above_hull_meV_per_atom": 0, "magnetic_order": "none"}, "run_times": {"this_property": ["r²SCAN single point with band energies, 6 runs (20 atoms, 3×3×3 k-mesh): from 9 s (bands at 30 k-points) to 28 s (bands at 320 k-points) on 16 vCPUs (AMD EPYC), summing to 2.1 min.", "r²SCAN single point with band energies (20 atoms, 3×3×3 k-mesh, bands at 1 k-point): 9 s on 4 vCPUs (AMD EPYC).", "BoltzTraP2, band interpolation and Boltzmann transport (20 atoms, 5 bands, 544 irreducible k-points): 17 s on 4 vCPUs (AMD EPYC).", "Together these used 35 vCPU-minutes."]}}